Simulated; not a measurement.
{"material": "P4/nmm LaOF(100) on Pnma Bi₂S₃(100)", "family": "junctions of semiconductors and insulators", "design": {"substrate": "Bi2S3", "film": "LaOF", "fit": 1}, "method": "One abrupt interface between two stoichiometric slabs in vacuum, at 0 K, with the film strained to the substrate. Indices are on the axes of each space group's standard setting. Each crystal was relaxed beforehand in r²SCAN+rVV10 in VASP. The learned potential PET-MAD ranked its faces and endings, and with D3 chose the arrangement, and but for magnetic metals and some other magnets set the film's thinning and inner displacements and each slab's far face, which DFT holds as they are. r²SCAN+rVV10 in our DFT code (PAW, 480 eV, dipole correction) relaxed up to 6 Å on each side of the interface, and the same atoms of each slab alone, for up to three pairs of endings. The values are those of the pair with the highest work of separation less the cost of its two cuts, which is the potential's less what the bare slabs gain in DFT. Band edges are those of the unstrained bulk crystals in HSE06, plus any spin–orbit shift, lined up by the atoms' potentials in each slab's middle, and followed to the interface along any field there. The spin–orbit shifts of Bi₂S₃ are HSE06's own, on that build. They're how far the whole zone's edges move, against the mean potential, when the coupling is turned on. The spin–orbit shifts of LaOF are from r²SCAN in VASP.", "check_against_measurements": {"summary": "The valence offsets were compared with published measurements on 103 pairs, whatever face was measured, and the conduction offsets on 40, many of them derived from measured gaps. They were 0.91 and 0.93 eV off (root mean square). Half of the valence offsets were within 0.38 eV, but 19 missed by over 1 eV, and the worst by 3.9 eV. Sorted afterwards, those with a face that is said to be made neutral by a partly filled plane, or with a warning of a field, did no better than predicting no change, and those with a gap of over 6 eV were about 1.2 eV off. The work and the dipole are unchecked. About a fifth of the library was added after this comparison: most of its magnets, ordered alloys and semimetals, every crystal of over 24 atoms, and those with Pr, Nd or a noble gas.", "properties": {"valence offset": {"bar": "missed, with a mean error in a change of 0.92 eV, against a bar of 0.35 and 1.76 for predicting no change", "least_change_taken_as_resolved": "0.95 eV"}, "conduction offset": {"bar": "missed, with a mean error in a change of 0.70 eV, against a bar of 0.35 and 1.42 for predicting no change", "least_change_taken_as_resolved": "0.95 eV"}}}, "warnings": ["Nothing tests how far the two crystals would react in time, or whether this interface could be grown. Other faces, endings or oxygen contents can give very different values."], "caution": "Some of these results are doubtful; see the notes after them.", "substrate": {"formula": "Bi2S3", "space_group": "Pnma", "lattice_lengths_A": [11.379, 3.986, 11.102], "face": "(100)", "cells_in_the_ending": 1, "outer_planes_before_relaxing": "S, Bi at 0.6 Å, S at 1.0 Å, S at 1.9 Å", "on_the_relaxed_bare_face": "each element's outermost atom lies at a depth of 0.0 Å for S and 0.8 Å for Bi", "hse06_gap_eV": 1.47, "r2scan_rvv10_gap_without_spin_orbit_coupling_eV": 1.64, "spin_orbit_coupling_included": true, "bare_ionisation_energy_eV": 6.13, "bare_electron_affinity_eV": 4.66}, "film": {"formula": "LaOF", "space_group": "P4/nmm", "lattice_lengths_A": [4.059, 4.059, 5.797], "face": "(100)", "cells_in_the_ending": 1, "outer_planes_before_relaxing": "LaOF, LaOF at 2.0 Å", "on_the_relaxed_bare_face": "each element's outermost atom lies at a depth of 0.0 Å for O, 0.1 Å for F and 0.1 Å for La", "note": "The lattice lengths are the unstrained crystal's, and the bare levels the strained film's.", "hse06_gap_eV": 6.38, "r2scan_rvv10_gap_without_spin_orbit_coupling_eV": 5.02, "spin_orbit_coupling_included": true, "bare_ionisation_energy_eV": 5.68, "bare_electron_affinity_eV": -0.69}, "fit": "2 cells of LaOF(100) on 1 of Bi₂S₃(100), with [010] along [010], in 44.3 Å² and 94 atoms; the film is strained by −1.8% and −4.2% in the plane and +2.9% along its normal", "values": {"valence_offset_eV": -1.1, "conduction_offset_eV": 3.81, "work_of_separation_J_per_m2": 0.57, "shortest_distance_across_A": 2.34, "interface_dipole_eV": -1.54, "alignment": "straddling (type I), with the lower conduction edge in Bi₂S₃ and the higher valence edge in Bi₂S₃"}, "standard_errors": {}, "definitions": {"valence_offset_eV": "The film's valence edge less the substrate's.", "conduction_offset_eV": "The film's conduction edge less the substrate's.", "work_of_separation_J_per_m2": "The energy to part the interface into two relaxed slabs, with the film still strained.", "shortest_distance_across_A": "The shortest distance between an atom of the substrate and one of the film.", "interface_dipole_eV": "How far joining raises the film's levels against the substrate's, from where a common vacuum level puts them."}, "search": ["the learned potential PET-MAD, with D3's dispersion, relaxed 32 placings, and has a work of separation of 0.62 J/m² for this one", "Bi₂S₃ ends, before relaxing and in one cell of its face, in S, Bi at 0.6 Å, S at 1.0 Å, S at 1.9 Å", "LaOF ends, before relaxing and in one cell of its face, in LaOF, LaOF at 2.0 Å"], "other_endings": [], "bonding": "shortest distance across 2.34 Å (O–Bi, the film's atom first); contacts within 1.17 times their covalent radii and 0.7 Å of both atoms' shortest: O–Bi 2.3 per nm² at 2.34 Å, La–S 4.5 per nm² at 3.07–3.65 Å", "structure": {"cell_A": [[3.986, 0.0, 0.0], [0.0, 11.102, 0.0], [0.0, 0.0, 53.76]], "symbols": "S Bi S S Bi Bi S S Bi S S Bi S S Bi Bi S S Bi S S Bi S S Bi Bi S S Bi S S Bi S S Bi Bi S S Bi S La O F La O F La O F La O F La O F La O F La O F La O F La O F La O F La O F La O F La O F La O F La O F La O F La O F La O F", "substrate_atoms": 40, "positions_from_the_learned_potential_A": [[0.99, 2.11, 6.55], [2.98, 0.49, 7.31], [2.98, 5.05, 7.51], [0.99, 9.66, 8.53], [0.99, 3.84, 8.72], [2.98, 7.55, 9.3], [2.98, 1.47, 9.65], [0.99, 6.19, 10.48], [0.99, 10.81, 10.88], [2.98, 9.01, 11.53], [1.0, 3.41, 12.34], [2.99, 5.19, 12.95], [2.99, 0.63, 13.39], [1.0, 6.98, 14.22], [1.0, 1.94, 14.61], [2.99, 9.17, 14.95], [2.99, 4.12, 15.34], [1.0, 10.47, 16.17], [1.0, 5.91, 16.6], [2.99, 7.69, 17.22], [1.0, 2.14, 18.03], [2.99, 0.36, 18.64], [2.99, 4.92, 19.08], [1.0, 9.67, 19.91], [1.0, 3.62, 20.3], [2.99, 7.49, 20.63], [2.99, 1.43, 21.03], [1.0, 6.18, 21.86], [1.0, 10.74, 22.29], [2.99, 8.96, 22.91], [1.29, 3.48, 23.81], [3.39, 5.32, 24.41], [3.24, 0.71, 24.78], [1.26, 7.11, 25.45], [1.25, 2.03, 26.02], [3.26, 9.34, 26.19], [3.26, 4.08, 26.91], [1.25, 10.49, 27.57], [1.26, 6.09, 27.96], [3.25, 7.72, 28.5], [3.26, 9.87, 47.13], [1.26, 11.04, 47.21], [1.27, 8.32, 47.11], [1.26, 6.75, 45.19], [3.26, 11.03, 45.15], [3.26, 8.33, 45.13], [3.26, 9.89, 43.03], [1.26, 0.03, 43.05], [1.26, 8.32, 43.05], [1.26, 6.76, 40.96], [3.26, 11.07, 40.96], [3.26, 8.34, 40.96], [3.26, 9.9, 38.87], [1.26, 0.04, 38.87], [1.26, 8.32, 38.87], [1.26, 6.76, 36.78], [3.26, 11.07, 36.78], [3.26, 8.34, 36.78], [3.26, 9.88, 34.7], [1.26, 0.02, 34.73], [1.26, 8.3, 34.69], [1.26, 6.8, 32.52], [3.26, 11.05, 32.66], [3.26, 8.31, 32.68], [3.25, 10.01, 30.54], [1.26, 0.07, 30.65], [1.26, 8.48, 30.85], [3.26, 4.32, 47.13], [1.26, 5.48, 47.21], [1.27, 2.77, 47.11], [1.26, 1.19, 45.19], [3.26, 5.48, 45.15], [3.26, 2.77, 45.13], [3.26, 4.34, 43.03], [1.26, 5.58, 43.05], [1.26, 2.76, 43.05], [1.26, 1.21, 40.96], [3.26, 5.52, 40.96], [3.26, 2.79, 40.96], [3.26, 4.35, 38.87], [1.26, 5.59, 38.87], [1.26, 2.77, 38.87], [1.26, 1.21, 36.78], [3.26, 5.52, 36.78], [3.26, 2.79, 36.78], [3.26, 4.36, 34.69], [1.26, 5.6, 34.66], [1.26, 2.8, 34.73], [1.26, 1.19, 32.61], [3.26, 5.49, 32.51], [3.26, 2.8, 32.64], [3.25, 4.26, 30.6], [1.26, 5.52, 30.33], [1.26, 2.85, 30.7]], "relaxed_positions_A": [[0.99, 2.11, 6.55], [2.98, 0.49, 7.31], [2.98, 5.05, 7.51], [0.99, 9.66, 8.53], [0.99, 3.84, 8.72], [2.98, 7.55, 9.3], [2.98, 1.47, 9.65], [0.99, 6.19, 10.48], [0.99, 10.81, 10.88], [2.98, 9.01, 11.53], [1.0, 3.41, 12.34], [2.99, 5.19, 12.95], [2.99, 0.63, 13.39], [1.0, 6.98, 14.22], [1.0, 1.94, 14.61], [2.99, 9.17, 14.95], [2.99, 4.12, 15.34], [1.0, 10.47, 16.17], [1.0, 5.91, 16.6], [2.99, 7.69, 17.22], [1.0, 2.14, 18.03], [2.99, 0.36, 18.64], [2.99, 4.92, 19.08], [1.0, 9.67, 19.91], [1.0, 3.62, 20.3], [2.99, 7.49, 20.63], [2.99, 1.43, 21.03], [1.0, 6.18, 21.86], [1.0, 10.74, 22.29], [2.99, 8.96, 22.91], [1.26, 3.49, 23.79], [3.36, 5.32, 24.47], [3.23, 0.69, 24.73], [1.24, 7.11, 25.46], [1.22, 2.02, 25.97], [3.24, 9.33, 26.21], [3.25, 4.07, 26.92], [1.24, 10.5, 27.56], [1.25, 6.1, 28.03], [3.24, 7.76, 28.52], [3.25, 9.89, 47.16], [1.26, 11.05, 47.24], [1.26, 8.33, 47.14], [1.26, 6.76, 45.22], [3.25, 11.04, 45.18], [3.25, 8.34, 45.16], [3.25, 9.91, 43.06], [1.26, 0.05, 43.08], [1.26, 8.33, 43.08], [1.26, 6.77, 40.99], [3.25, 11.09, 40.99], [3.25, 8.35, 40.99], [3.25, 9.92, 38.91], [1.26, 0.05, 38.9], [1.26, 8.34, 38.9], [1.26, 6.77, 36.81], [3.25, 11.09, 36.81], [3.25, 8.35, 36.82], [3.25, 9.88, 34.75], [1.26, 0.02, 34.77], [1.26, 8.29, 34.71], [1.26, 6.81, 32.56], [3.25, 11.05, 32.69], [3.25, 8.3, 32.71], [3.25, 10.01, 30.59], [1.26, 0.06, 30.69], [1.26, 8.46, 30.85], [3.25, 4.33, 47.16], [1.26, 5.5, 47.24], [1.26, 2.78, 47.14], [1.26, 1.21, 45.22], [3.25, 5.49, 45.18], [3.25, 2.79, 45.16], [3.25, 4.36, 43.06], [1.26, 5.6, 43.08], [1.26, 2.78, 43.08], [1.26, 1.22, 40.99], [3.25, 5.54, 40.99], [3.25, 2.8, 40.99], [3.25, 4.37, 38.91], [1.26, 5.6, 38.9], [1.26, 2.79, 38.9], [1.26, 1.22, 36.81], [3.25, 5.54, 36.81], [3.25, 2.8, 36.82], [3.25, 4.36, 34.74], [1.26, 5.6, 34.68], [1.26, 2.8, 34.77], [1.26, 1.19, 32.66], [3.25, 5.49, 32.51], [3.25, 2.81, 32.68], [3.25, 4.23, 30.65], [1.25, 5.5, 30.29], [1.26, 2.84, 30.72]], "largest_force_eV_per_A": 0.03}, "notes_on_the_results": {"warnings": ["In the slab of LaOF, the elements' potentials have shifted from the bulk's by amounts that differ by 0.37 eV, and their mean places its edges.", "The comparison with measurements had no search of the whole zone, and took every spin–orbit shift from r²SCAN, so it doesn't test how the edges of Bi₂S₃ are found here."]}, "run_times": ["structure search with the learned potential PET-MAD and D3 (94 atoms): 181 s on 16 vCPUs (AMD EPYC).", "r²SCAN+rVV10 potentials and edges of a bulk crystal in our DFT code, 2 runs (6 to 20 atoms): 4 to 10 s each on 16 vCPUs (AMD EPYC, Intel Xeon).", "HSE06 band edges of a bulk crystal in our DFT code (20 atoms): 10 s on 60 vCPUs (AMD EPYC).", "HSE06 band edges of a bulk crystal in our DFT code (6 atoms): 8 s on 16 vCPUs (AMD EPYC).", "r²SCAN+rVV10 relaxation of a slab in our DFT code, 3 runs (40 to 94 atoms): 26 to 1,248 s each on 16 vCPUs (Intel Xeon).", "r²SCAN+rVV10 single point of a slab in our DFT code, 3 runs (40 to 94 atoms): 36 to 322 s each on 16 vCPUs (Intel Xeon).", "HSE06 band edges of Bi₂S₃, at listed points and over the zone, in our DFT code (20 atoms): 26 s on 16 vCPUs (AMD EPYC).", "HSE06 band edges of Bi₂S₃ over the zone, without and with spin–orbit coupling, each started from r²SCAN, in our DFT code (20 atoms): 191 s on 16 vCPUs (Intel Xeon).", "HSE06 band edges of LaOF, at listed points and over the zone, in our DFT code (6 atoms): 26 s on 16 vCPUs (AMD EPYC)."]}